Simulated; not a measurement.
{"material": "P6₃/mmc MoSe₂(0001) on Cm AlGa₃N₄(010) [wurtzite (11-20)]", "family": "junctions of semiconductors and insulators", "design": {"substrate": "AlGa3N4", "film": "MoSe2", "fit": 1}, "method": "One abrupt interface between two stoichiometric slabs in vacuum, at 0 K, with the film strained to the substrate. Indices are on the axes of each space group's standard setting. Each crystal was relaxed beforehand in r²SCAN+rVV10 in VASP. The learned potential PET-MAD ranked its faces and endings, and with D3 chose the arrangement, and but for magnetic metals and some other magnets set the film's thinning and inner displacements and each slab's far face, which DFT holds as they are. r²SCAN+rVV10 in our DFT code (PAW, 480 eV, dipole correction) relaxed up to 6 Å on each side of the interface, and the same atoms of each slab alone, for up to three pairs of endings. The values are those of the pair with the highest work of separation less the cost of its two cuts, which is the potential's less what the bare slabs gain in DFT. Band edges are those of the unstrained bulk crystals in HSE06, plus any spin–orbit shift from r²SCAN in VASP, lined up by the atoms' potentials in each slab's middle, and followed to the interface along any field there.", "check_against_measurements": {"summary": "The valence offsets were compared with published measurements on 103 pairs, whatever face was measured, and the conduction offsets on 40, many of them derived from measured gaps. They were 0.91 and 0.93 eV off (root mean square). Half of the valence offsets were within 0.38 eV, but 19 missed by over 1 eV, and the worst by 3.9 eV. Sorted afterwards, those with a face that is said to be made neutral by a partly filled plane, or with a warning of a field, did no better than predicting no change, and those with a gap of over 6 eV were about 1.2 eV off. The work and the dipole are unchecked. About a fifth of the library was added after this comparison: most of its magnets, ordered alloys and semimetals, every crystal of over 24 atoms, and those with Pr, Nd or a noble gas.", "properties": {"valence offset": {"bar": "missed, with a mean error in a change of 0.92 eV, against a bar of 0.35 and 1.76 for predicting no change", "least_change_taken_as_resolved": "0.95 eV"}, "conduction offset": {"bar": "missed, with a mean error in a change of 0.70 eV, against a bar of 0.35 and 1.42 for predicting no change", "least_change_taken_as_resolved": "0.95 eV"}}}, "known_limit": "Our DFT code often warns that a k-mesh, which is shifted off Γ, lacks the crystal's symmetry. For 107 bulk crystals with that warning, the HSE06 gaps were within 0.1 eV of VASP's. Its effect on the slabs is untested.", "warnings": ["AlGa₃N₄ is a small ordered cell, which stands for a crystal whose mixed atoms are usually disordered. Its gap and band edges may differ from a random one's by a few tenths of an eV.", "Nothing tests how far the two crystals would react in time, or whether this interface could be grown. Other faces, endings or oxygen contents can give very different values."], "substrate": {"formula": "AlGa3N4", "space_group": "Cm", "lattice_lengths_A": [11.642, 3.161, 5.475], "face": "(010)", "cells_in_the_ending": 1, "outer_planes_before_relaxing": "AlGa₃N₄, AlGa₃N₄ at 1.6 Å", "on_the_relaxed_bare_face": "each element's outermost atom lies at a depth of 0.0 Å for N, 0.2 Å for Ga and 0.3 Å for Al", "hse06_gap_eV": 3.73, "r2scan_rvv10_gap_without_spin_orbit_coupling_eV": 2.87, "spin_orbit_coupling_included": true, "bare_ionisation_energy_eV": 6.68, "bare_electron_affinity_eV": 2.95}, "film": {"formula": "MoSe2", "space_group": "P6_3/mmc", "lattice_lengths_A": [3.31, 3.31, 13.126], "face": "(0001)", "cells_in_the_ending": 1, "outer_planes_before_relaxing": "Se, Mo at 1.7 Å", "on_the_relaxed_bare_face": "each element's outermost atom lies at a depth of 0.0 Å for Se and 1.7 Å for Mo", "note": "The lattice lengths are the unstrained crystal's, and the bare levels the strained film's.", "hse06_gap_eV": 1.4, "r2scan_rvv10_gap_without_spin_orbit_coupling_eV": 1.0, "spin_orbit_coupling_included": true, "bare_ionisation_energy_eV": 5.36, "bare_electron_affinity_eV": 3.95}, "fit": "6 cells of MoSe₂(0001) on 1 of AlGa₃N₄(010), with [1-100] along [001], in 56.3 Å² and 168 atoms; the film is strained by +3.5% and −4.5% in the plane and +0.8% along its normal", "values": {"valence_offset_eV": 0.97, "conduction_offset_eV": -1.36, "work_of_separation_J_per_m2": 0.39, "shortest_distance_across_A": 3.04, "interface_dipole_eV": -0.36, "alignment": "straddling (type I), with the lower conduction edge in MoSe₂ and the higher valence edge in MoSe₂"}, "standard_errors": {}, "definitions": {"valence_offset_eV": "The film's valence edge less the substrate's.", "conduction_offset_eV": "The film's conduction edge less the substrate's.", "work_of_separation_J_per_m2": "The energy to part the interface into two relaxed slabs, with the film still strained.", "shortest_distance_across_A": "The shortest distance between an atom of the substrate and one of the film.", "interface_dipole_eV": "How far joining raises the film's levels against the substrate's, from where a common vacuum level puts them."}, "search": ["the learned potential PET-MAD, with D3's dispersion, relaxed 32 placings, and has a work of separation of 0.43 J/m² for this one", "AlGa₃N₄ ends, before relaxing and in one cell of its face, in AlGa₃N₄, AlGa₃N₄ at 1.6 Å", "MoSe₂ ends, before relaxing and in one cell of its face, in Se, Mo at 1.7 Å", "AlGa₃N₄'s indices are on its ordered cell's axes, and its (010) is the (11-20) face of its parent wurtzite"], "other_endings": [], "bonding": "shortest distance across 3.04 Å (Se–Al, the film's atom first); contacts within 1.17 times their covalent radii and 0.7 Å of both atoms' shortest: none", "structure": {"cell_A": [[5.475, 0.0, 0.0], [0.001, 10.274, 0.0], [0.0, 0.0, 57.6]], "symbols": "Ga Ga Ga Al N N N N Ga Ga Ga Al N N N N Ga Ga Ga Al N N N N Ga Ga Ga Al N N N N Ga Ga Ga Al N N N N Ga Ga Ga Al N N N N Ga Ga Ga Al N N N N Ga Ga Ga Al N N N N Ga Ga Ga Al N N N N Ga Ga Ga Al N N N N Ga Ga Ga Al N N N N Ga Ga Ga Al N N N N Se Mo Se Se Mo Se Se Mo Se Se Mo Se Se Mo Se Se Mo Se Se Mo Se Se Mo Se Se Mo Se Se Mo Se Se Mo Se Se Mo Se Se Mo Se Se Mo Se Se Mo Se Se Mo Se Se Mo Se Se Mo Se Se Mo Se Se Mo Se Se Mo Se Se Mo Se Se Mo Se Se Mo Se", "substrate_atoms": 96, "positions_from_the_learned_potential_A": [[2.54, 5.03, 7.3], [1.08, 2.45, 7.32], [2.56, 10.17, 7.3], [1.09, 7.61, 7.34], [2.76, 3.22, 7.16], [0.88, 0.65, 7.05], [2.71, 8.36, 7.11], [0.9, 5.85, 7.09], [5.45, 0.0, 8.62], [3.67, 7.72, 8.63], [5.46, 5.15, 8.62], [3.66, 2.59, 8.65], [0.04, 8.32, 8.69], [3.65, 5.78, 8.66], [5.44, 3.2, 8.67], [3.65, 0.69, 8.66], [2.73, 5.14, 10.27], [0.92, 2.58, 10.28], [2.74, 0.01, 10.28], [0.92, 7.72, 10.28], [2.78, 3.17, 10.26], [0.9, 0.63, 10.24], [2.71, 8.34, 10.25], [0.91, 5.81, 10.25], [5.48, 10.27, 11.84], [3.65, 7.72, 11.84], [0.01, 5.16, 11.84], [3.65, 2.59, 11.84], [0.04, 8.31, 11.84], [3.65, 5.77, 11.84], [5.44, 3.21, 11.84], [3.66, 0.69, 11.84], [2.74, 5.14, 13.42], [0.91, 2.58, 13.42], [2.75, 0.02, 13.42], [0.92, 7.72, 13.42], [2.78, 3.17, 13.42], [0.91, 0.64, 13.42], [2.7, 8.34, 13.42], [0.92, 5.83, 13.42], [5.48, 10.27, 15.0], [3.65, 7.72, 15.0], [0.01, 5.16, 15.0], [3.65, 2.59, 15.0], [0.04, 8.31, 15.0], [3.65, 5.77, 15.0], [5.44, 3.21, 15.0], [3.66, 0.69, 15.0], [2.74, 5.14, 16.58], [0.91, 2.58, 16.58], [2.75, 0.02, 16.58], [0.92, 7.72, 16.58], [2.78, 3.17, 16.58], [0.91, 0.64, 16.58], [2.7, 8.34, 16.58], [0.92, 5.83, 16.58], [5.48, 10.27, 18.16], [3.65, 7.72, 18.16], [0.01, 5.16, 18.16], [3.65, 2.59, 18.16], [0.04, 8.31, 18.16], [3.65, 5.77, 18.16], [5.44, 3.21, 18.16], [3.66, 0.69, 18.16], [2.74, 5.14, 19.74], [0.92, 2.59, 19.73], [2.75, 0.02, 19.74], [0.92, 7.72, 19.73], [2.78, 3.18, 19.73], [0.92, 0.64, 19.73], [2.7, 8.35, 19.73], [0.92, 5.82, 19.74], [5.47, 0.0, 21.3], [3.66, 7.73, 21.29], [0.0, 5.15, 21.3], [3.66, 2.58, 21.3], [0.05, 8.31, 21.3], [3.64, 5.78, 21.32], [5.45, 3.2, 21.31], [3.65, 0.68, 21.32], [2.72, 5.13, 22.93], [0.93, 2.58, 22.93], [2.73, 0.03, 22.95], [0.92, 7.74, 22.9], [2.77, 3.19, 22.89], [0.91, 0.65, 22.91], [2.69, 8.35, 22.9], [0.92, 5.84, 22.91], [5.28, 10.2, 24.27], [3.81, 7.58, 24.24], [5.33, 5.04, 24.29], [3.8, 2.52, 24.3], [5.47, 8.38, 24.37], [3.63, 5.76, 24.49], [5.46, 3.22, 24.45], [3.64, 0.74, 24.47], [1.64, 3.02, 50.55], [0.76, 1.31, 48.89], [1.64, 3.02, 47.23], [0.74, 1.31, 43.9], [1.63, 3.02, 42.24], [0.74, 1.31, 40.57], [1.64, 3.02, 37.3], [0.75, 1.31, 35.63], [1.64, 3.02, 33.97], [0.72, 1.39, 30.64], [1.6, 3.07, 28.94], [0.74, 1.31, 27.31], [1.64, 6.45, 50.55], [0.76, 4.73, 48.89], [1.64, 6.44, 47.23], [0.74, 4.73, 43.9], [1.63, 6.44, 42.24], [0.74, 4.73, 40.57], [1.64, 6.44, 37.3], [0.75, 4.73, 35.63], [1.64, 6.44, 33.97], [0.72, 4.74, 30.64], [1.62, 6.51, 29.06], [0.74, 4.85, 27.33], [4.38, 4.73, 50.55], [3.5, 3.02, 48.89], [4.38, 4.73, 47.23], [3.48, 3.02, 43.9], [4.36, 4.73, 42.24], [3.48, 3.02, 40.57], [4.38, 4.73, 37.3], [3.49, 3.02, 35.63], [4.37, 4.73, 33.97], [3.45, 3.07, 30.61], [4.35, 4.79, 28.97], [3.47, 3.07, 27.29], [1.64, 9.87, 50.55], [0.76, 8.16, 48.89], [1.64, 9.87, 47.23], [0.74, 8.16, 43.9], [1.63, 9.87, 42.24], [0.74, 8.16, 40.57], [1.64, 9.87, 37.3], [0.76, 8.16, 35.63], [1.64, 9.87, 33.97], [0.75, 8.22, 30.73], [1.62, 9.92, 29.04], [0.73, 8.21, 27.42], [4.38, 8.16, 50.55], [3.5, 6.45, 48.89], [4.38, 8.16, 47.23], [3.48, 6.44, 43.9], [4.36, 8.16, 42.24], [3.48, 6.44, 40.57], [4.38, 8.16, 37.3], [3.49, 6.44, 35.63], [4.38, 8.16, 33.97], [3.48, 6.46, 30.7], [4.36, 8.22, 29.09], [3.46, 6.56, 27.41], [4.38, 1.31, 50.55], [3.5, 9.87, 48.89], [4.38, 1.31, 47.23], [3.48, 9.87, 43.9], [4.36, 1.31, 42.24], [3.48, 9.87, 40.57], [4.38, 1.31, 37.3], [3.49, 9.87, 35.63], [4.37, 1.31, 33.97], [3.48, 9.97, 30.7], [4.35, 1.35, 28.96], [3.47, 9.86, 27.39]], "relaxed_positions_A": [[2.54, 5.03, 7.3], [1.08, 2.45, 7.32], [2.56, 10.17, 7.3], [1.09, 7.61, 7.34], [2.76, 3.22, 7.16], [0.88, 0.65, 7.05], [2.71, 8.36, 7.11], [0.9, 5.85, 7.09], [5.45, 0.0, 8.62], [3.67, 7.72, 8.63], [5.46, 5.15, 8.62], [3.66, 2.59, 8.65], [0.04, 8.32, 8.69], [3.65, 5.78, 8.66], [5.44, 3.2, 8.67], [3.65, 0.69, 8.66], [2.73, 5.14, 10.27], [0.92, 2.58, 10.28], [2.74, 0.01, 10.28], [0.92, 7.72, 10.28], [2.78, 3.17, 10.26], [0.9, 0.63, 10.24], [2.71, 8.34, 10.25], [0.91, 5.81, 10.25], [5.48, 10.27, 11.84], [3.65, 7.72, 11.84], [0.01, 5.16, 11.84], [3.65, 2.59, 11.84], [0.04, 8.31, 11.84], [3.65, 5.77, 11.84], [5.44, 3.21, 11.84], [3.66, 0.69, 11.84], [2.74, 5.14, 13.42], [0.91, 2.58, 13.42], [2.75, 0.02, 13.42], [0.92, 7.72, 13.42], [2.78, 3.17, 13.42], [0.91, 0.64, 13.42], [2.7, 8.34, 13.42], [0.92, 5.83, 13.42], [5.48, 10.27, 15.0], [3.65, 7.72, 15.0], [0.01, 5.16, 15.0], [3.65, 2.59, 15.0], [0.04, 8.31, 15.0], [3.65, 5.77, 15.0], [5.44, 3.21, 15.0], [3.66, 0.69, 15.0], [2.74, 5.14, 16.58], [0.91, 2.58, 16.58], [2.75, 0.02, 16.58], [0.92, 7.72, 16.58], [2.78, 3.17, 16.58], [0.91, 0.64, 16.58], [2.7, 8.34, 16.58], [0.92, 5.83, 16.58], [5.48, 10.27, 18.16], [3.65, 7.72, 18.16], [0.01, 5.16, 18.16], [3.65, 2.59, 18.16], [0.04, 8.31, 18.16], [3.65, 5.77, 18.16], [5.44, 3.21, 18.16], [3.66, 0.69, 18.16], [2.74, 5.13, 19.74], [0.91, 2.58, 19.74], [2.75, 0.02, 19.74], [0.92, 7.72, 19.73], [2.78, 3.18, 19.74], [0.92, 0.64, 19.74], [2.7, 8.35, 19.73], [0.92, 5.82, 19.74], [5.47, -0.0, 21.3], [3.66, 7.72, 21.3], [0.0, 5.15, 21.31], [3.66, 2.58, 21.31], [0.04, 8.31, 21.3], [3.64, 5.78, 21.32], [5.45, 3.2, 21.31], [3.65, 0.68, 21.32], [2.73, 5.13, 22.93], [0.93, 2.58, 22.93], [2.73, 0.03, 22.95], [0.92, 7.73, 22.91], [2.78, 3.19, 22.9], [0.92, 0.65, 22.9], [2.69, 8.35, 22.9], [0.92, 5.83, 22.92], [5.29, 10.2, 24.29], [3.8, 7.59, 24.26], [5.35, 5.04, 24.31], [3.8, 2.52, 24.32], [5.46, 8.37, 24.38], [3.64, 5.77, 24.48], [5.46, 3.22, 24.46], [3.64, 0.74, 24.46], [1.56, 3.08, 50.47], [0.68, 1.37, 48.81], [1.56, 3.08, 47.16], [0.66, 1.36, 43.83], [1.54, 3.08, 42.16], [0.66, 1.36, 40.5], [1.55, 3.08, 37.23], [0.67, 1.36, 35.56], [1.55, 3.08, 33.9], [0.72, 1.39, 30.64], [1.6, 3.07, 28.94], [0.74, 1.3, 27.31], [1.56, 6.5, 50.47], [0.68, 4.79, 48.81], [1.56, 6.5, 47.16], [0.66, 4.79, 43.83], [1.54, 6.5, 42.16], [0.66, 4.79, 40.5], [1.55, 6.5, 37.23], [0.67, 4.79, 35.56], [1.55, 6.5, 33.9], [0.72, 4.74, 30.65], [1.62, 6.51, 29.07], [0.74, 4.85, 27.33], [4.29, 4.79, 50.47], [3.41, 3.08, 48.81], [4.29, 4.79, 47.16], [3.39, 3.07, 43.83], [4.28, 4.79, 42.16], [3.4, 3.08, 40.5], [4.29, 4.79, 37.23], [3.41, 3.08, 35.56], [4.29, 4.79, 33.9], [3.45, 3.07, 30.61], [4.35, 4.79, 28.98], [3.47, 3.07, 27.29], [1.56, 9.93, 50.47], [0.68, 8.21, 48.81], [1.56, 9.93, 47.16], [0.66, 8.21, 43.83], [1.54, 9.92, 42.16], [0.66, 8.21, 40.5], [1.55, 9.93, 37.23], [0.67, 8.21, 35.56], [1.55, 9.92, 33.9], [0.75, 8.22, 30.75], [1.62, 9.92, 29.05], [0.73, 8.2, 27.42], [4.29, 8.22, 50.47], [3.41, 6.5, 48.81], [4.29, 8.21, 47.16], [3.39, 6.5, 43.83], [4.28, 8.21, 42.16], [3.4, 6.5, 40.5], [4.29, 8.21, 37.23], [3.41, 6.5, 35.56], [4.29, 8.21, 33.9], [3.48, 6.46, 30.72], [4.36, 8.21, 29.1], [3.46, 6.56, 27.42], [4.29, 1.37, 50.47], [3.41, 9.93, 48.81], [4.29, 1.36, 47.16], [3.39, 9.92, 43.83], [4.28, 1.36, 42.16], [3.4, 9.93, 40.5], [4.29, 1.36, 37.23], [3.41, 9.93, 35.56], [4.29, 1.36, 33.9], [3.48, 9.96, 30.71], [4.35, 1.35, 28.97], [3.46, 9.86, 27.38]], "largest_force_eV_per_A": 0.038}, "run_times": ["structure search with the learned potential PET-MAD and D3 (168 atoms): 387 s on 16 vCPUs (AMD EPYC).", "r²SCAN+rVV10 potentials and edges of a bulk crystal in our DFT code, 2 runs (6 to 8 atoms): 5 to 8 s each on 16 vCPUs (AMD EPYC, Intel Xeon).", "HSE06 band edges of a bulk crystal in our DFT code, 2 runs (6 to 8 atoms): 9 to 14 s each on 16 vCPUs (AMD EPYC, Intel Xeon).", "r²SCAN+rVV10 relaxation of a slab in our DFT code, 3 runs (72 to 168 atoms): 101 to 752 s each on 16 vCPUs (Intel Xeon).", "r²SCAN+rVV10 single point of a slab in our DFT code, 3 runs (72 to 168 atoms): 51 to 497 s each on 16 vCPUs (Intel Xeon)."]}